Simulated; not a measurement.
{"material": "P4/nmm LaCuOSe(102) on Pnma LaYO₃(100)", "family": "junctions of semiconductors and insulators", "design": {"substrate": "LaYO3", "film": "LaCuOSe", "fit": 1}, "method": "One abrupt interface between two stoichiometric slabs in vacuum, at 0 K, with the film strained to the substrate. Indices are on the axes of each space group's standard setting. Each crystal was relaxed beforehand in r²SCAN+rVV10 in VASP. The learned potential PET-MAD ranked its faces and endings, and with D3 chose the arrangement, and but for magnetic metals and some other magnets set the film's thinning and inner displacements and each slab's far face, which DFT holds as they are. r²SCAN+rVV10 in our DFT code (PAW, 480 eV, dipole correction) relaxed up to 6 Å on each side of the interface, and the same atoms of each slab alone, for up to three pairs of endings. The values are those of the pair with the highest work of separation less the cost of its two cuts, which is the potential's less what the bare slabs gain in DFT. Band edges are those of the unstrained bulk crystals in HSE06, plus any spin–orbit shift from r²SCAN in VASP, lined up by the atoms' potentials in each slab's middle, and followed to the interface along any field there.", "check_against_measurements": {"summary": "The valence offsets were compared with published measurements on 103 pairs, whatever face was measured, and the conduction offsets on 40, many of them derived from measured gaps. They were 0.91 and 0.93 eV off (root mean square). Half of the valence offsets were within 0.38 eV, but 19 missed by over 1 eV, and the worst by 3.9 eV. Sorted afterwards, those with a face that is said to be made neutral by a partly filled plane, or with a warning of a field, did no better than predicting no change, and those with a gap of over 6 eV were about 1.2 eV off. The work and the dipole are unchecked. About a fifth of the library was added after this comparison: most of its magnets, ordered alloys and semimetals, every crystal of over 24 atoms, and those with Pr, Nd or a noble gas.", "properties": {"valence offset": {"bar": "missed, with a mean error in a change of 0.92 eV, against a bar of 0.35 and 1.76 for predicting no change", "least_change_taken_as_resolved": "0.95 eV"}, "conduction offset": {"bar": "missed, with a mean error in a change of 0.70 eV, against a bar of 0.35 and 1.42 for predicting no change", "least_change_taken_as_resolved": "0.95 eV"}}}, "warnings": ["Nothing tests how far the two crystals would react in time, or whether this interface could be grown. Other faces, endings or oxygen contents can give very different values."], "substrate": {"formula": "LaYO3", "space_group": "Pnma", "lattice_lengths_A": [6.075, 8.487, 5.868], "face": "(100)", "cells_in_the_ending": 1, "outer_planes_before_relaxing": "O₂, LaO at 0.8 Å, Y₂ at 1.2 Å, LaO at 1.5 Å", "on_the_relaxed_bare_face": "each element's outermost atom lies at a depth of 0.0 Å for O, 0.7 Å for La and 0.8 Å for Y", "hse06_gap_eV": 6.36, "r2scan_rvv10_gap_without_spin_orbit_coupling_eV": 4.99, "spin_orbit_coupling_included": true, "bare_ionisation_energy_eV": 6.52, "bare_electron_affinity_eV": 0.17}, "film": {"formula": "LaCuOSe", "space_group": "P4/nmm", "lattice_lengths_A": [4.043, 4.043, 8.748], "face": "(102)", "cells_in_the_ending": 1, "outer_planes_before_relaxing": "CuO, LaSe at 0.6 Å, LaSe at 0.9 Å, CuO at 1.5 Å", "on_the_relaxed_bare_face": "each element's outermost atom lies at a depth of 0.0 Å for O, 0.3 Å for Se, 0.5 Å for Cu and 0.7 Å for La", "note": "The lattice lengths are the unstrained crystal's, and the bare levels the strained film's.", "hse06_gap_eV": 2.62, "r2scan_rvv10_gap_without_spin_orbit_coupling_eV": 1.82, "spin_orbit_coupling_included": true, "bare_ionisation_energy_eV": 4.51, "bare_electron_affinity_eV": 1.88}, "fit": "2 cells of LaCuOSe(102) on 2 of LaYO₃(100), with [010] along [010], in 99.6 Å² and 232 atoms; the film is strained by +5.0% and −1.5% in the plane and −1.2% along its normal", "values": {"valence_offset_eV": 2.55, "conduction_offset_eV": -1.18, "work_of_separation_J_per_m2": 1.11, "shortest_distance_across_A": 2.26, "interface_dipole_eV": 0.53, "alignment": "straddling (type I), with the lower conduction edge in LaCuOSe and the higher valence edge in LaCuOSe"}, "standard_errors": {}, "definitions": {"valence_offset_eV": "The film's valence edge less the substrate's.", "conduction_offset_eV": "The film's conduction edge less the substrate's.", "work_of_separation_J_per_m2": "The energy to part the interface into two relaxed slabs, with the film still strained.", "shortest_distance_across_A": "The shortest distance between an atom of the substrate and one of the film.", "interface_dipole_eV": "How far joining raises the film's levels against the substrate's, from where a common vacuum level puts them."}, "search": ["the learned potential PET-MAD, with D3's dispersion, relaxed 32 placings, and has a work of separation of 1.19 J/m² for this one", "LaYO₃ ends, before relaxing and in one cell of its face, in O₂, LaO at 0.8 Å, Y₂ at 1.2 Å, LaO at 1.5 Å", "LaCuOSe ends, before relaxing and in one cell of its face, in CuO, LaSe at 0.6 Å, LaSe at 0.9 Å, CuO at 1.5 Å"], "other_endings": [], "bonding": "shortest distance across 2.26 Å (La–O, the film's atom first); contacts within 1.17 times their covalent radii and 0.7 Å of both atoms' shortest: La–O 4.0 per nm² at 2.26–2.73 Å, O–Y 2.0 per nm² at 2.33 Å, Cu–Y 2.0 per nm² at 3.22–3.26 Å, Se–La 1.0 per nm² at 3.30 Å, Se–Y 1.0 per nm² at 3.56 Å", "structure": {"cell_A": [[0.0, 8.487, 0.0], [-11.735, 0.0, 0.0], [0.0, 0.0, 50.4]], "symbols": "O O O La Y Y La O O O O O O La Y Y La O O O O O O La Y Y La O O O O O O La Y Y La O O O O O O La Y Y La O O O O O O La Y Y La O O O O O O La Y Y La O O O O O O La Y Y La O O O O O O La Y Y La O O O O O O La Y Y La O O O O O O La Y Y La O O O O O O La Y Y La O O O Cu O Se La La Se Cu O Cu O Se La La Se Cu O Cu O Se La La Se Cu O Cu O Se La La Se Cu O Cu O Se La La Se Cu O Cu O Se La La Se Cu O Cu O Se La La Se Cu O Cu O Se La La Se Cu O Cu O Se La La Se Cu O Cu O Se La La Se Cu O Cu O Se La La Se Cu O Cu O Se La La Se Cu O Cu O Se La La Se Cu O Cu O Se La La Se Cu O", "substrate_atoms": 120, "positions_from_the_learned_potential_A": [[-0.75, 4.11, 6.51], [-0.75, 0.13, 6.5], [-3.59, 2.12, 6.97], [-5.92, 6.36, 7.15], [-2.77, 0.1, 7.36], [-2.77, 4.14, 7.37], [-11.67, 2.12, 7.46], [-2.29, 6.36, 7.58], [-4.6, 4.88, 8.53], [-4.6, 7.86, 8.52], [-1.86, 3.69, 9.24], [-1.86, 0.55, 9.24], [-5.1, 2.12, 9.91], [-3.07, 6.37, 10.0], [-5.84, 0.01, 10.32], [-5.84, 4.23, 10.32], [-2.85, 2.12, 10.68], [-0.72, 6.37, 10.62], [-4.06, 4.83, 11.52], [-4.06, 7.9, 11.52], [-1.13, 3.66, 12.2], [-1.13, 0.59, 12.2], [-3.7, 2.12, 13.02], [-5.77, 6.37, 13.08], [-2.93, 0.0, 13.38], [-2.93, 4.24, 13.38], [-0.09, 2.12, 13.68], [-2.17, 6.37, 13.75], [-4.74, 4.83, 14.56], [-4.74, 7.9, 14.56], [-1.81, 3.66, 15.24], [-1.81, 0.59, 15.24], [-5.1, 2.12, 16.06], [-3.03, 6.37, 16.12], [-5.87, 0.0, 16.42], [-5.87, 4.24, 16.42], [-2.84, 2.12, 16.72], [-0.76, 6.37, 16.78], [-4.06, 4.83, 17.6], [-4.06, 7.9, 17.6], [-1.13, 3.66, 18.28], [-1.13, 0.59, 18.28], [-3.66, 2.13, 19.18], [-5.76, 6.4, 19.12], [-2.93, 0.01, 19.51], [-2.95, 4.25, 19.45], [-0.11, 2.13, 19.77], [-2.19, 6.36, 19.78], [-4.87, 4.78, 20.5], [-4.8, 7.98, 20.6], [-1.65, 3.67, 21.31], [-1.81, 0.57, 21.45], [-5.23, 2.06, 22.34], [-2.86, 6.24, 22.2], [-5.89, 8.38, 22.52], [-5.88, 4.34, 22.49], [-2.96, 2.3, 22.73], [-0.56, 6.34, 22.65], [-3.78, 4.35, 23.0], [-4.35, 7.22, 23.54], [-6.62, 4.11, 6.51], [-6.62, 0.13, 6.5], [-9.45, 2.12, 6.97], [-0.05, 6.36, 7.15], [-8.63, 0.1, 7.36], [-8.63, 4.14, 7.37], [-5.81, 2.12, 7.46], [-8.16, 6.36, 7.58], [-10.47, 4.88, 8.53], [-10.47, 7.86, 8.52], [-7.73, 3.69, 9.24], [-7.73, 0.55, 9.24], [-10.96, 2.12, 9.91], [-8.94, 6.37, 10.0], [-11.71, 0.01, 10.32], [-11.7, 4.23, 10.32], [-8.71, 2.12, 10.68], [-6.59, 6.37, 10.62], [-9.93, 4.83, 11.52], [-9.93, 7.9, 11.52], [-6.99, 3.66, 12.2], [-6.99, 0.59, 12.2], [-9.56, 2.12, 13.02], [-11.64, 6.37, 13.08], [-8.8, 0.0, 13.38], [-8.8, 4.24, 13.38], [-5.96, 2.12, 13.68], [-8.04, 6.37, 13.75], [-10.61, 4.83, 14.56], [-10.61, 7.9, 14.56], [-7.68, 3.66, 15.24], [-7.68, 0.59, 15.24], [-10.97, 2.12, 16.06], [-8.89, 6.37, 16.12], [0.0, 0.0, 16.42], [0.0, 4.24, 16.42], [-8.71, 2.12, 16.72], [-6.63, 6.37, 16.78], [-9.93, 4.83, 17.6], [-9.93, 7.9, 17.6], [-6.99, 3.66, 18.28], [-6.99, 0.59, 18.28], [-9.55, 2.13, 19.14], [-11.66, 6.35, 19.18], [-8.8, 0.0, 19.42], [-8.77, 4.25, 19.43], [-5.98, 2.12, 19.81], [-8.06, 6.37, 19.85], [-10.58, 4.82, 20.66], [-10.64, 7.95, 20.64], [-7.56, 3.55, 21.22], [-7.64, 0.57, 21.26], [-11.02, 2.11, 22.05], [-8.94, 6.43, 22.13], [-11.66, 8.44, 22.53], [-11.56, 4.28, 22.53], [-8.82, 2.1, 22.57], [-6.87, 6.35, 22.96], [-9.49, 4.43, 23.39], [-9.57, 8.38, 23.42], [-6.55, 2.35, 43.46], [-0.81, 2.35, 43.9], [-4.16, 2.35, 43.59], [-10.36, 2.35, 43.26], [-1.69, 4.47, 43.2], [-7.75, 4.47, 43.23], [-5.23, 4.48, 42.58], [-11.18, 4.47, 42.54], [-4.0, 2.36, 41.15], [-9.85, 2.35, 41.03], [-1.56, 2.35, 40.59], [-7.56, 2.34, 40.44], [-10.69, 4.47, 40.2], [-5.0, 4.47, 40.12], [-2.58, 4.48, 39.66], [-8.42, 4.47, 39.64], [-1.15, 2.36, 38.16], [-7.02, 2.35, 38.16], [-10.46, 2.35, 37.69], [-4.76, 2.35, 37.53], [-7.88, 4.46, 37.35], [-2.19, 4.48, 37.2], [-11.5, 4.47, 36.72], [-5.63, 4.47, 36.72], [-10.18, 2.36, 35.23], [-4.31, 2.35, 35.23], [-7.76, 2.35, 34.75], [-2.06, 2.35, 34.6], [-5.18, 4.46, 34.42], [-11.22, 4.48, 34.26], [-8.8, 4.47, 33.79], [-2.93, 4.47, 33.79], [-7.48, 2.36, 32.3], [-1.61, 2.35, 32.3], [-5.05, 2.35, 31.82], [-11.09, 2.35, 31.67], [-2.47, 4.46, 31.49], [-8.52, 4.48, 31.33], [-6.09, 4.47, 30.85], [-0.23, 4.47, 30.86], [-4.74, 2.34, 29.34], [-10.58, 2.35, 29.35], [-2.24, 2.36, 29.01], [-8.32, 2.33, 28.74], [-11.43, 4.48, 28.6], [-5.79, 4.43, 28.36], [-3.31, 4.46, 28.15], [-9.2, 4.47, 27.95], [-2.06, 2.4, 26.59], [-7.88, 2.3, 26.39], [-11.32, 2.43, 25.46], [-5.64, 2.27, 25.78], [-8.68, 4.46, 25.63], [-3.07, 4.55, 25.74], [-0.72, 4.55, 25.6], [-6.42, 4.17, 24.74], [-6.55, 6.59, 43.46], [-0.81, 6.59, 43.9], [-4.16, 6.59, 43.59], [-10.36, 6.59, 43.26], [-1.69, 0.22, 43.2], [-7.75, 0.23, 43.23], [-5.23, 0.23, 42.58], [-11.18, 0.22, 42.54], [-4.0, 6.6, 41.15], [-9.85, 6.59, 41.03], [-1.56, 6.59, 40.59], [-7.56, 6.59, 40.44], [-10.69, 0.22, 40.2], [-5.0, 0.23, 40.12], [-2.58, 0.23, 39.66], [-8.42, 0.22, 39.64], [-1.15, 6.6, 38.16], [-7.02, 6.59, 38.16], [-10.46, 6.59, 37.69], [-4.76, 6.6, 37.53], [-7.88, 0.21, 37.35], [-2.19, 0.23, 37.2], [-11.5, 0.23, 36.72], [-5.63, 0.23, 36.72], [-10.18, 6.6, 35.23], [-4.31, 6.59, 35.23], [-7.76, 6.59, 34.75], [-2.06, 6.6, 34.6], [-5.18, 0.21, 34.42], [-11.22, 0.23, 34.26], [-8.8, 0.23, 33.79], [-2.93, 0.23, 33.79], [-7.48, 6.6, 32.3], [-1.61, 6.59, 32.3], [-5.05, 6.59, 31.82], [-11.09, 6.6, 31.67], [-2.47, 0.21, 31.49], [-8.52, 0.23, 31.33], [-6.09, 0.23, 30.85], [-0.23, 0.23, 30.86], [-4.76, 6.55, 29.35], [-10.56, 6.58, 29.4], [-2.31, 6.67, 28.97], [-8.29, 6.56, 28.72], [-11.42, 0.2, 28.61], [-5.74, 0.21, 28.34], [-3.29, 0.31, 27.94], [-9.17, 0.19, 27.97], [-2.01, 6.73, 26.57], [-7.77, 6.54, 26.3], [-11.31, 6.67, 25.93], [-5.55, 6.5, 25.31], [-8.71, 0.11, 25.65], [-3.04, 0.46, 25.45], [-0.69, 0.3, 25.58], [-6.53, 0.37, 24.71]], "relaxed_positions_A": [[-0.75, 4.11, 6.51], [-0.75, 0.13, 6.5], [-3.59, 2.12, 6.97], [-5.92, 6.36, 7.15], [-2.77, 0.1, 7.36], [-2.77, 4.14, 7.37], [-11.67, 2.12, 7.46], [-2.29, 6.36, 7.58], [-4.6, 4.88, 8.53], [-4.6, 7.86, 8.52], [-1.86, 3.69, 9.24], [-1.86, 0.55, 9.24], [-5.1, 2.12, 9.91], [-3.07, 6.37, 10.0], [-5.84, 0.01, 10.32], [-5.84, 4.23, 10.32], [-2.85, 2.12, 10.68], [-0.72, 6.37, 10.62], [-4.06, 4.83, 11.52], [-4.06, 7.9, 11.52], [-1.13, 3.66, 12.2], [-1.13, 0.59, 12.2], [-3.7, 2.12, 13.02], [-5.77, 6.37, 13.08], [-2.93, 0.0, 13.38], [-2.93, 4.24, 13.38], [-0.09, 2.12, 13.68], [-2.17, 6.37, 13.75], [-4.74, 4.83, 14.56], [-4.74, 7.9, 14.56], [-1.81, 3.66, 15.24], [-1.81, 0.59, 15.24], [-5.1, 2.12, 16.06], [-3.03, 6.37, 16.12], [-5.87, 0.0, 16.42], [-5.87, 4.24, 16.42], [-2.84, 2.12, 16.72], [-0.76, 6.37, 16.78], [-4.06, 4.83, 17.6], [-4.06, 7.9, 17.6], [-1.13, 3.66, 18.28], [-1.13, 0.59, 18.28], [-3.66, 2.12, 19.19], [-5.76, 6.39, 19.13], [-2.93, 0.01, 19.5], [-2.95, 4.24, 19.45], [-0.1, 2.13, 19.77], [-2.2, 6.37, 19.77], [-4.87, 4.75, 20.49], [-4.79, 7.98, 20.62], [-1.63, 3.67, 21.28], [-1.81, 0.54, 21.46], [-5.24, 2.08, 22.39], [-2.83, 6.27, 22.19], [-5.88, 8.39, 22.53], [-5.86, 4.36, 22.51], [-2.95, 2.3, 22.73], [-0.53, 6.35, 22.61], [-3.75, 4.35, 22.99], [-4.37, 7.19, 23.54], [-6.62, 4.11, 6.51], [-6.62, 0.13, 6.5], [-9.45, 2.12, 6.97], [-0.05, 6.36, 7.15], [-8.63, 0.1, 7.36], [-8.63, 4.14, 7.37], [-5.81, 2.12, 7.46], [-8.16, 6.36, 7.58], [-10.47, 4.88, 8.53], [-10.47, 7.86, 8.52], [-7.73, 3.69, 9.24], [-7.73, 0.55, 9.24], [-10.96, 2.12, 9.91], [-8.94, 6.37, 10.0], [-11.71, 0.01, 10.32], [-11.7, 4.23, 10.32], [-8.71, 2.12, 10.68], [-6.59, 6.37, 10.62], [-9.93, 4.83, 11.52], [-9.93, 7.9, 11.52], [-6.99, 3.66, 12.2], [-6.99, 0.59, 12.2], [-9.56, 2.12, 13.02], [-11.64, 6.37, 13.08], [-8.8, 0.0, 13.38], [-8.8, 4.24, 13.38], [-5.96, 2.12, 13.68], [-8.04, 6.37, 13.75], [-10.61, 4.83, 14.56], [-10.61, 7.9, 14.56], [-7.68, 3.66, 15.24], [-7.68, 0.59, 15.24], [-10.97, 2.12, 16.06], [-8.89, 6.37, 16.12], [0.0, 0.0, 16.42], [0.0, 4.24, 16.42], [-8.71, 2.12, 16.72], [-6.63, 6.37, 16.78], [-9.93, 4.83, 17.6], [-9.93, 7.9, 17.6], [-6.99, 3.66, 18.28], [-6.99, 0.59, 18.28], [-9.54, 2.13, 19.15], [-11.67, 6.36, 19.18], [-8.79, 0.0, 19.42], [-8.76, 4.26, 19.43], [-5.97, 2.13, 19.82], [-8.05, 6.38, 19.83], [-10.57, 4.81, 20.65], [-10.64, 7.98, 20.63], [-7.55, 3.58, 21.22], [-7.62, 0.57, 21.25], [-11.02, 2.12, 22.07], [-8.94, 6.43, 22.13], [-11.65, 8.45, 22.54], [-11.56, 4.29, 22.52], [-8.8, 2.11, 22.54], [-6.87, 6.36, 22.96], [-9.5, 4.43, 23.4], [-9.57, 8.38, 23.42], [-6.54, 2.34, 43.52], [-0.8, 2.33, 43.96], [-4.16, 2.34, 43.66], [-10.35, 2.33, 43.33], [-1.68, 4.45, 43.26], [-7.74, 4.46, 43.29], [-5.22, 4.46, 42.64], [-11.17, 4.45, 42.6], [-3.99, 2.34, 41.21], [-9.84, 2.33, 41.09], [-1.55, 2.34, 40.65], [-7.55, 2.33, 40.5], [-10.68, 4.45, 40.26], [-5.0, 4.46, 40.18], [-2.58, 4.46, 39.72], [-8.42, 4.45, 39.7], [-1.14, 2.34, 38.22], [-7.01, 2.33, 38.22], [-10.45, 2.33, 37.75], [-4.76, 2.34, 37.6], [-7.87, 4.44, 37.42], [-2.18, 4.46, 37.26], [-11.49, 4.46, 36.78], [-5.62, 4.46, 36.79], [-10.18, 2.34, 35.29], [-4.3, 2.33, 35.29], [-7.75, 2.33, 34.81], [-2.05, 2.34, 34.66], [-5.17, 4.44, 34.48], [-11.21, 4.46, 34.33], [-8.79, 4.46, 33.85], [-2.92, 4.46, 33.85], [-7.47, 2.34, 32.36], [-1.6, 2.33, 32.36], [-5.05, 2.33, 31.88], [-11.08, 2.34, 31.73], [-2.47, 4.44, 31.55], [-8.51, 4.46, 31.39], [-6.09, 4.46, 30.92], [-0.22, 4.46, 30.92], [-4.74, 2.3, 29.4], [-10.59, 2.33, 29.4], [-2.25, 2.34, 29.06], [-8.33, 2.32, 28.76], [-11.45, 4.47, 28.64], [-5.81, 4.41, 28.43], [-3.36, 4.43, 28.19], [-9.21, 4.46, 27.97], [-2.07, 2.38, 26.64], [-7.89, 2.31, 26.4], [-11.35, 2.41, 25.54], [-5.64, 2.28, 25.81], [-8.7, 4.46, 25.64], [-3.09, 4.55, 25.79], [-0.77, 4.53, 25.63], [-6.43, 4.18, 24.76], [-6.54, 6.58, 43.52], [-0.8, 6.58, 43.96], [-4.16, 6.58, 43.66], [-10.35, 6.57, 43.33], [-1.68, 0.21, 43.26], [-7.74, 0.21, 43.29], [-5.22, 0.22, 42.64], [-11.17, 0.21, 42.6], [-3.99, 6.58, 41.21], [-9.84, 6.58, 41.09], [-1.55, 6.58, 40.65], [-7.55, 6.57, 40.5], [-10.68, 0.21, 40.26], [-5.0, 0.21, 40.18], [-2.58, 0.22, 39.72], [-8.42, 0.21, 39.7], [-1.14, 6.59, 38.22], [-7.01, 6.58, 38.22], [-10.45, 6.57, 37.75], [-4.76, 6.58, 37.6], [-7.87, 0.2, 37.42], [-2.18, 0.22, 37.26], [-11.49, 0.21, 36.78], [-5.62, 0.21, 36.79], [-10.18, 6.59, 35.29], [-4.3, 6.58, 35.29], [-7.75, 6.57, 34.81], [-2.05, 6.58, 34.66], [-5.17, 0.2, 34.48], [-11.21, 0.22, 34.33], [-8.79, 0.21, 33.85], [-2.92, 0.21, 33.85], [-7.47, 6.59, 32.36], [-1.6, 6.58, 32.36], [-5.05, 6.57, 31.88], [-11.08, 6.58, 31.73], [-2.47, 0.2, 31.55], [-8.51, 0.22, 31.39], [-6.09, 0.21, 30.92], [-0.22, 0.21, 30.92], [-4.76, 6.49, 29.41], [-10.56, 6.57, 29.44], [-2.32, 6.65, 29.01], [-8.3, 6.55, 28.74], [-11.43, 0.18, 28.66], [-5.73, 0.19, 28.39], [-3.28, 0.25, 27.93], [-9.19, 0.18, 28.0], [-2.03, 6.72, 26.6], [-7.78, 6.54, 26.32], [-11.34, 6.64, 25.94], [-5.55, 6.52, 25.35], [-8.73, 0.12, 25.66], [-3.05, 0.45, 25.46], [-0.72, 0.27, 25.64], [-6.54, 0.39, 24.71]], "largest_force_eV_per_A": 0.036}, "run_times": ["structure search with the learned potential PET-MAD and D3 (232 atoms): 513 s on 16 vCPUs (AMD EPYC).", "r²SCAN+rVV10 potentials and edges of a bulk crystal in our DFT code, 2 runs (8 to 20 atoms): 5 to 8 s each on 16 vCPUs (AMD EPYC).", "HSE06 band edges of a bulk crystal in our DFT code (20 atoms): 29 s on 60 vCPUs (AMD EPYC).", "HSE06 band edges of a bulk crystal in our DFT code (8 atoms): 14 s on 16 vCPUs (Intel Xeon).", "r²SCAN+rVV10 relaxation of a slab in our DFT code, 3 runs (112 to 232 atoms): 76 to 1,335 s each on 16 vCPUs (AMD EPYC, Intel Xeon).", "r²SCAN+rVV10 single point of a slab in our DFT code, 3 runs (112 to 232 atoms): 107 to 960 s each on 16 vCPUs (AMD EPYC, Intel Xeon)."]}